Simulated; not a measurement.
{"formula": "Sr2Cu6Sb5", "space_group": "I4/mmm", "property": "Bader charges", "method": {"name": "r²SCAN, with Bader's analysis of the density", "program": "our DFT code", "known_error": "In our tests on over 100 crystals, our DFT code's and VASP's mean charges of an element differed by 0.01 e in the median, and by about 0.3 e at most, in perchlorates, where our DFT code's match a calculation with all the electrons."}, "notes": ["Sites are numbered by element in the order of the structure's list, and are given only where an element's atoms differ by 0.05 e or more.", "A Bader charge is not an oxidation state: in a salt it's usually smaller, and in an alloy it also counts how the atoms share the space.", "Our own script averages the atoms' charges, and gives any maximum of the density on a bond between two like atoms of a non-metal or metalloid to those atoms.", "Electrons between the atoms, as in an electride, count as an atom's unless the density has a maximum there.", "The values leave out spin–orbit coupling."], "values": {"mean_charges_e": {"Sr": 1.42, "Cu": -0.01, "Sb": -0.56}, "charges_of_unlike_sites_e": {"Cu1": -0.04, "Cu2": 0.01, "Sb1": -0.32, "Sb2": -0.62, "Sb3": -0.62}, "mean_basin_volumes_Å3": {"Sr": 19.8, "Cu": 16.1, "Sb": 29.3}}, "structure": {"cell": {"a": 4.529, "c": 27.531}, "sites": [["Sr", "4e", 0, 0, 0.1455], ["Cu", "4d", 0, 0.5, 0.25], ["Cu", "8g", 0, 0.5, 0.0492], ["Sb", "2a", 0, 0, 0], ["Sb", "4e", 0, 0, 0.2982], ["Sb", "4e", 0, 0, 0.4036]], "relaxed_in": "r²SCAN", "starting_structure": "a guess, made by putting other elements into another crystal's structure, and relaxing or resizing it with learned potentials"}, "ground_state": {"method": "r²SCAN", "program": "our DFT code", "energy_above_hull_meV_per_atom": 62, "magnetic_order": "none"}, "run_times": {"this_property": ["Our DFT code, r²SCAN single point with Bader charges (13 atoms, 324 k-points): 58 s on 4 vCPUs (Intel Xeon)."]}}